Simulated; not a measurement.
{"reaction": "Ni(tmeda)Cl2 + H → Ni(tmeda)Cl + HCl", "what": "Abstraction in the gas: H takes Cl from Ni.", "abbreviations": {"tmeda": "tetramethylethylenediamine, C6H16N2"}, "about": "One reaction of two uncharged molecules in the gas. The first is a precursor for atomic layer or chemical vapour deposition, a fragment of one or the product of its earlier exchanges, and the other a co-reactant, etchant, by-product or radical that it may meet. Such reactions run where doses overlap, and are only analogues of those on a surface. The reaction was listed by rule, so the same pair may react faster in another way, and its molecules may never have been made. Each is taken as a monomer, though some, such as BH3 and many of Al's, dimerise. Formulas show which atoms are joined, and no multiple bonds.", "method": {"program": "PySCF 2.15.1, in Gaussian basis sets with density fitting. Elements beyond Kr have scalar-relativistic core potentials, and lighter ones no relativity.", "search": "The learned potential OrbMol-v2 searched each molecule's shapes, conformers and spins. It sought the path from random guesses with the bonds half made, and by drawing the free molecules together, and followed each saddle down on both sides. Isomers of one complex are taken to interconvert freely.", "structures": "The lowest few forms of each molecule and the lowest path's saddles were relaxed in ωB97X-D3(BJ), in def2-TZVP with def2-SVP on C and H. So were that path's intermediates, and the reactants' complex and the deepest one where the potential binds them by over 34 kJ/mol, in one whole spin. That functional also gave the harmonic vibrations (by finite differences), the dipoles, the Mayer bond orders and the Hirshfeld charges, whose free atoms are spherical, spin-restricted Hartree–Fock ones.", "energies": "Single points on those structures in def2-TZVPD, with no counterpoise correction. ωB97M-V is the main method, and each molecule has the spin that is lowest in it. Open shells are unrestricted, and so is a singlet saddle, pair's complex or molecule with a partly filled d shell, where ωB97X-D3(BJ) finds that lower. Those states were tested for stability only in that functional, from which the others start. The d⁰ molecules of Cr, Ru and Os were tested too, unless a doubt says otherwise, but are taken as open shells only where all four functionals prefer that by 8 kJ/mol or more, since exact exchange favours it. Other singlet molecules are restricted and untested. r²SCAN has no exact exchange, and usually puts barriers too low. Spin–orbit coupling is left out, but for the levels of free O, OH and halogen atoms, which are from separate first-order PBE0 runs in our DFT code.", "thermal_terms": "Ideal gases at 1 bar, of rigid rotors with unscaled harmonic vibrations, each in one conformer. The entropy of modes under about 100 cm⁻¹ is damped by Grimme's formula. All the methods share these terms.", "rates": "Transition-state theory from the free reactants over each saddle, with Eckart's tunnelling. That is in series with their meeting, as hard spheres 5 Å across, and with the products' parting, by detailed balance with such a meeting (or for a single product, with its falling apart at kT/h). They're forward rates, in the limit of high pressure, with any complex in a steady state. An error of 10 kJ/mol changes one eightfold at 300 °C. The shared entropies' error can be tenfold too, and isn't in the spread."}, "known_errors": ["Against measurements on small molecules, ωB97M-V missed three of our five marks. Its reaction enthalpies are off by 7 kJ/mol on average (8%) in 27 cases with no transition metal, which passed, and by 20 (24%) in 14 with one, which missed. Its 16 rates of abstraction are off threefold on average, which passed. Its 12 other rates are off twentyfold, and their changes between like cases by 106%, which missed. The worst are its only two of transition metals: Ti(NMe2)4 with NH3 is ten million times too slow, for no known reason, and Fe(CO)4 with H2, which changes spin, 20,000 times too fast. Its 20 activation energies are off by 7 kJ/mol (42%), which missed. In that order CCSD(T), which lacks that Ti case, is off by 6%, 16%, elevenfold, eightfold and 21%. Four more cases have no calculated rate. Nearly all the rates are of silanes and germanes, and none is of Mo, W, Ru, Rh or Ir, nor of an exchange between centres, a silylation, an addition to an oxo or a transfer of O.", "In 47 random cases with a rate, most of them small, a separate search from other random starts gave one over ten times higher in 1 (2%), by 300,000 times, and over ten times lower in 2.", "DFT refines only the potential's lowest saddle for a stage, unless that fails. "], "molecules": {"Ni(tmeda)Cl2": {"spin": "triplet", "reacting_bonds": ["Ni–Cl 2.21 Å, order 0.83"], "charges_e": ["Ni +0.28"], "dipole_D": 8.09, "symmetry_number": 2}, "H": {"spin": "doublet", "dipole_D": 0.0, "symmetry_number": 1}, "Ni(tmeda)Cl": {"spin": "doublet", "charges_e": ["Ni -0.02"], "dipole_D": 9.25, "symmetry_number": 1}, "HCl": {"spin": "singlet", "reacting_bonds": ["H–Cl 1.28 Å, order 0.99"], "dipole_D": 1.26, "symmetry_number": 1}}, "reaction_enthalpy_at_298_K_kJ_mol": {"ωB97M-V": -79.9, "PW6B95-D3(BJ)": -82.7, "PBE0-D3(BJ)": -70.2, "r²SCAN-D4": -61.3, "range": "21.4 kJ/mol, 29% of their mean size", "signs": "agree"}, "of_which_zero_point_kJ_mol": 10.0, "reaction_entropy_at_298_K_J_mol_K": 50.2, "ωB97M-V_reaction_free_energy_at_1_bar_kJ_mol": {"100 °C": -98.4, "200 °C": -102.8, "300 °C": -106.8, "400 °C": -110.5}, "paths": [{"whole_spin": "doublet", "tries": 208, "path": "The lowest found. A lower one may exist.", "stages": [{"enthalpy_over_the_free_reactants_at_298_K_kJ_mol": {"ωB97M-V": -76.6, "PW6B95-D3(BJ)": -79.7, "PBE0-D3(BJ)": -75.4, "r²SCAN-D4": -89.6, "range": "14.2 kJ/mol, 18% of their mean size", "signs": "agree"}, "of_which_zero_point_kJ_mol": 11.6, "entropy_at_298_K_J_mol_K": -101.6, "parting": ["Ni–Cl 2.43 Å, order 0.42"], "forming": ["H–Cl 1.43 Å, order 0.62"], "other_bonds_between_the_two": ["Ni–H 1.62 Å, order 0.32"], "charge_on_the_first_reactants_atoms_e": -0.08, "spin_on_them": 1.02, "structure_Å": "Ni 0.00 0.00 0.00; C 2.80 -0.88 -0.63; H 2.82 -1.32 0.38; H 3.52 -1.44 -1.27; H 3.13 0.16 -0.54; N 1.45 -0.92 -1.19; C 1.44 -0.28 -2.52; H 0.41 -0.24 -2.89; H 2.09 -0.83 -3.22; H 1.80 0.75 -2.42; C 0.94 -2.30 -1.29; H 1.71 -2.97 -1.74; H 0.08 -2.29 -1.97; C 0.52 -2.84 0.07; H 1.38 -2.85 0.75; H 0.18 -3.89 -0.03; N -0.52 -2.00 0.67; C -0.54 -2.14 2.13; H -1.30 -1.46 2.55; H 0.43 -1.84 2.55; H -0.77 -3.17 2.44; C -1.85 -2.28 0.12; H -2.57 -1.57 0.52; H -1.84 -2.15 -0.97; H -2.17 -3.32 0.36; Cl -1.54 1.05 -1.15; Cl 1.30 1.02 1.78; H 0.73 1.36 0.51"}], "lowest_complexes_found": [{"what": "the products' complex", "enthalpy_over_the_free_reactants_at_298_K_kJ_mol": {"ωB97M-V": -123.8, "PW6B95-D3(BJ)": -127.4, "PBE0-D3(BJ)": -119.6, "r²SCAN-D4": -108.8, "range": "18.6 kJ/mol, 16% of their mean size", "signs": "agree"}, "entropy_at_298_K_J_mol_K": -83.5, "parting": ["Ni–Cl 3.43 Å, order 0.03"], "forming": ["H–Cl 1.32 Å, order 0.86"], "other_bonds_between_the_two": ["Cl–H 2.09 Å, order 0.14"], "charge_on_the_first_reactants_atoms_e": -0.09, "spin_on_them": 1.0}, {"what": "the reactants' complex", "enthalpy_over_the_free_reactants_at_298_K_kJ_mol": {"ωB97M-V": -101.6, "PW6B95-D3(BJ)": -103.4, "PBE0-D3(BJ)": -98.0, "r²SCAN-D4": -138.6, "range": "40.6 kJ/mol, 37% of their mean size", "signs": "agree"}, "entropy_at_298_K_J_mol_K": -115.6, "parting": ["Ni–Cl 2.19 Å, order 0.85"], "forming": ["H–Cl 2.40 Å, order 0.04"], "other_bonds_between_the_two": ["Ni–H 1.41 Å, order 0.80"], "charge_on_the_first_reactants_atoms_e": -0.02, "spin_on_them": 1.1}]}], "rates": {"°C": [100, 200, 300, 400], "log10_rate_constant_cm3_per_molecule_and_s": {"ωB97M-V": [-8.7, -8.6, -8.6, -8.5], "PW6B95-D3(BJ)": [-8.7, -8.6, -8.6, -8.5], "PBE0-D3(BJ)": [-8.7, -8.6, -8.6, -8.5], "r²SCAN-D4": [-8.7, -8.6, -8.6, -8.5], "range": [0.0, 0.0, 0.0, 0.0]}, "ωB97M-V_log10_chance_per_collision": [0.0, 0.0, 0.0, 0.0], "ωB97M-V_limited_at_300_°C_by": "the reactants' meeting, so this is only a ceiling, and the need to line up can make the real rate far lower", "ωB97M-V_tunnelling_factor_at_the_highest_saddle": [1.0, 1.0, 1.0, 1.0]}, "doubts": ["Some of these results are doubtful; see the notes after them."], "notes_on_the_results": {"doubts": ["Its highest saddle lies below the free reactants in electronic energy, where transition-state theory overstates the rate. No barrier was sought on the way into the complex before it."]}, "run_times": ["search over shapes, conformers and spins, with the learned potential OrbMol-v2, 2 runs (26 to 27 atoms): 34 to 150 s each on 16 vCPUs (AMD EPYC, Intel Xeon).", "ωB97X-D3(BJ) relaxations and vibrations, and single points in four functionals, in PySCF, 2 runs (26 to 27 atoms): 3,476 to 5,583 s each on 16 vCPUs (AMD EPYC, Intel Xeon).", "ωB97X-D3(BJ) relaxations and vibrations, and single points in four functionals, in PySCF, 2 runs (1 to 2 atoms): 3 to 8 s each on 4 vCPUs (AMD EPYC).", "search over shapes, conformers and spins, with the learned potential OrbMol-v2 (2 atoms): 10 s on 4 vCPUs (AMD EPYC).", "search for a reaction's path, with the learned potential OrbMol-v2, 2 runs (28 atoms): 698 to 1,889 s each on 16 vCPUs (AMD EPYC, Intel Xeon).", "ωB97X-D3(BJ) saddle search and vibrations, and single points in four functionals, in PySCF (28 atoms): 4,972 s on 16 vCPUs (AMD EPYC).", "ωB97X-D3(BJ) relaxation of a complex, its vibrations, and single points in four functionals, in PySCF, 2 runs (28 atoms): 5,362 to 5,647 s each on 16 vCPUs (AMD EPYC)."]}